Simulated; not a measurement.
{"reaction": "SiHCl2F + HF → SiCl2F2 + H2", "what": "Protolysis in the gas: the F of HF takes the place of H on Si, and that leaves with its H.", "about": "One reaction of two uncharged molecules in the gas. The first is a precursor for atomic layer or chemical vapour deposition, a fragment of one or the product of its earlier exchanges, and the other a co-reactant, etchant, by-product or radical that it may meet. Such reactions run where doses overlap, and are only analogues of those on a surface. The reaction was listed by rule, so the same pair may react faster in another way, and its molecules may never have been made. Each is taken as a monomer, though some, such as BH3 and many of Al's, dimerise. Formulas show which atoms are joined, and no multiple bonds.", "method": {"program": "PySCF 2.15.1, in Gaussian basis sets with density fitting. Elements beyond Kr have scalar-relativistic core potentials, and lighter ones no relativity.", "search": "The learned potential OrbMol-v2 searched each molecule's shapes, conformers and spins. It sought the path from random guesses with the bonds half made, and by drawing the free molecules together, and followed each saddle down on both sides. Isomers of one complex are taken to interconvert freely.", "structures": "The lowest few forms of each molecule and the lowest path's saddles were relaxed in ωB97X-D3(BJ), in def2-TZVP with def2-SVP on C and H. So were that path's intermediates, and the reactants' complex and the deepest one where the potential binds them by over 34 kJ/mol, in one whole spin. That functional also gave the harmonic vibrations (by finite differences), the dipoles, the Mayer bond orders and the Hirshfeld charges, whose free atoms are spherical, spin-restricted Hartree–Fock ones.", "energies": "Single points on those structures in def2-TZVPD, with no counterpoise correction. ωB97M-V is the main method, and each molecule has the spin that is lowest in it. Open shells are unrestricted, and so is a singlet saddle, pair's complex or molecule with a partly filled d shell, where ωB97X-D3(BJ) finds that lower. Those states were tested for stability only in that functional, from which the others start. The d⁰ molecules of Cr, Ru and Os were tested too, unless a doubt says otherwise, but are taken as open shells only where all four functionals prefer that by 8 kJ/mol or more, since exact exchange favours it. Other singlet molecules are restricted and untested. r²SCAN has no exact exchange, and usually puts barriers too low. Spin–orbit coupling is left out, but for the levels of free O, OH and halogen atoms, which are from separate first-order PBE0 runs in our DFT code.", "CCSD(T)": "On restricted Hartree–Fock orbitals with a frozen core, in def2-TZVPP, plus MP2's change on going to def2-QZVPP. It isn't extrapolated to a complete basis. Transition metals' outer s and p shells, and the d shells of Ga to Br and In to I, are correlated in these valence bases with no counterpoise correction, which overbinds their saddles and complexes (by up to 26 kJ/mol, or 39%, in a few tests in MP2).", "thermal_terms": "Ideal gases at 1 bar, of rigid rotors with unscaled harmonic vibrations, each in one conformer. The entropy of modes under about 100 cm⁻¹ is damped by Grimme's formula. All the methods share these terms.", "rates": "Transition-state theory from the free reactants over each saddle, with Eckart's tunnelling. That is in series with their meeting, as hard spheres 5 Å across, and with the products' parting, by detailed balance with such a meeting (or for a single product, with its falling apart at kT/h). They're forward rates, in the limit of high pressure, with any complex in a steady state. An error of 10 kJ/mol changes one eightfold at 300 °C. The shared entropies' error can be tenfold too, and isn't in the spread."}, "known_errors": ["Against measurements on small molecules, ωB97M-V missed three of our five marks. Its reaction enthalpies are off by 7 kJ/mol on average (8%) in 27 cases with no transition metal, which passed, and by 20 (24%) in 14 with one, which missed. Its 16 rates of abstraction are off threefold on average, which passed. Its 12 other rates are off twentyfold, and their changes between like cases by 106%, which missed. The worst are its only two of transition metals: Ti(NMe2)4 with NH3 is ten million times too slow, for no known reason, and Fe(CO)4 with H2, which changes spin, 20,000 times too fast. Its 20 activation energies are off by 7 kJ/mol (42%), which missed. In that order CCSD(T), which lacks that Ti case, is off by 6%, 16%, elevenfold, eightfold and 21%. Four more cases have no calculated rate. Nearly all the rates are of silanes and germanes, and none is of Mo, W, Ru, Rh or Ir, nor of an exchange between centres, a silylation, an addition to an oxo or a transfer of O.", "In 47 random cases with a rate, most of them small, a separate search from other random starts gave one over ten times higher in 1 (2%), by 300,000 times, and over ten times lower in 2.", "DFT refines only the potential's lowest saddle for a stage, unless that fails. "], "molecules": {"SiHCl2F": {"spin": "singlet", "reacting_bonds": ["Si–H 1.47 Å, order 0.95"], "charges_e": ["Si +0.43"], "dipole_D": 1.05, "symmetry_number": 1}, "HF": {"spin": "singlet", "reacting_bonds": ["H–F 0.93 Å, order 0.97"], "dipole_D": 1.9, "symmetry_number": 1}, "SiCl2F2": {"spin": "singlet", "reacting_bonds": ["Si–F 1.58 Å, order 1.19"], "charges_e": ["Si +0.50"], "dipole_D": 0.66, "symmetry_number": 2}, "H2": {"spin": "singlet", "reacting_bonds": ["H–H 0.76 Å, order 1.00"], "dipole_D": 0.0, "symmetry_number": 2}}, "reaction_enthalpy_at_298_K_kJ_mol": {"ωB97M-V": -132.4, "PW6B95-D3(BJ)": -131.2, "PBE0-D3(BJ)": -123.0, "r²SCAN-D4": -140.7, "CCSD(T)": -132.2, "range": "17.7 kJ/mol, 13% of their mean size", "signs": "agree"}, "of_which_zero_point_kJ_mol": -12.6, "reaction_entropy_at_298_K_J_mol_K": -31.5, "ωB97M-V_reaction_free_energy_at_1_bar_kJ_mol": {"100 °C": -120.7, "200 °C": -117.9, "300 °C": -115.2, "400 °C": -112.7}, "paths": [{"whole_spin": "singlet", "tries": 192, "path": "The lowest found. A lower one may exist.", "stages": [{"saddle_between": "the reactants' complex and the products' complex, by descents in DFT", "imaginary_mode_cm-1": "1087i", "enthalpy_over_the_free_reactants_at_298_K_kJ_mol": {"ωB97M-V": 127.4, "PW6B95-D3(BJ)": 128.3, "PBE0-D3(BJ)": 124.1, "r²SCAN-D4": 110.8, "CCSD(T)": 143.4, "range": "32.6 kJ/mol, 26% of their mean size", "signs": "agree"}, "of_which_zero_point_kJ_mol": -1.3, "entropy_at_298_K_J_mol_K": -145.2, "parting": ["Si–H 1.66 Å, order 0.54", "H–F 1.18 Å, order 0.38"], "forming": ["Si–F 1.89 Å, order 0.61", "H–H 1.00 Å, order 0.41"], "other_bonds_between_the_two": ["Si–H 1.78 Å, order 0.21"], "charge_on_the_first_reactants_atoms_e": 0.02, "structure_Å": "F 0.00 0.00 0.00; Si -1.39 0.77 0.25; H -1.77 -0.58 1.15; Cl -2.09 0.93 -1.64; Cl -0.75 2.44 1.19; F -3.13 0.97 0.96; H -2.61 -0.04 1.26"}]}], "rates": {"°C": [100, 200, 300, 400], "log10_rate_constant_cm3_per_molecule_and_s": {"ωB97M-V": [-31.5, -27.7, -25.2, -23.4], "PW6B95-D3(BJ)": [-31.6, -27.8, -25.2, -23.4], "PBE0-D3(BJ)": [-31.0, -27.3, -24.9, -23.1], "r²SCAN-D4": [-29.1, -25.8, -23.6, -22.1], "CCSD(T)": [-33.7, -29.4, -26.6, -24.6], "range": [4.6, 3.6, 3.0, 2.5]}, "ωB97M-V_log10_chance_per_collision": [-22.2, -18.5, -16.0, -14.2], "ωB97M-V_limited_at_300_°C_by": "a saddle", "ωB97M-V_tunnelling_factor_at_the_highest_saddle": [2.4, 1.7, 1.4, 1.3]}, "run_times": ["search over shapes, conformers and spins, with the learned potential OrbMol-v2, 4 runs (2 to 5 atoms): 12 to 15 s each on 4 vCPUs (AMD EPYC, Intel Xeon).", "ωB97X-D3(BJ) relaxations and vibrations, and single points in four functionals, in PySCF, 3 runs (2 to 5 atoms): 8 to 121 s each on 4 vCPUs (AMD EPYC, Intel Xeon).", "ωB97X-D3(BJ) relaxations and vibrations, and single points in four functionals, in PySCF (5 atoms): 135 s on 8 vCPUs (Intel Xeon).", "search for a reaction's path, with the learned potential OrbMol-v2, 2 runs (7 atoms): 157 to 254 s each on 16 vCPUs (AMD EPYC).", "ωB97X-D3(BJ) saddle search and vibrations, and single points in four functionals, in PySCF (7 atoms): 763 s on 8 vCPUs (Intel Xeon).", "CCSD(T) in a triple-zeta basis, and MP2 in that and a quadruple-zeta one, in PySCF, 2 runs (5 to 7 atoms): 163 to 353 s each on 8 vCPUs (AMD EPYC, Intel Xeon).", "CCSD(T) in a triple-zeta basis, and MP2 in that and a quadruple-zeta one, in PySCF, 3 runs (2 to 5 atoms): 4 to 154 s each on 4 vCPUs (AMD EPYC)."]}